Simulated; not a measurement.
{"series": "Wet etching by H₃O⁺ (hydrolysis), with 2 further water molecules: Si–NHSiH₃, with NH₂ or F on the centre", "what_changes": "the number of F groups on the centre", "about": "These values are gathered from the members' own records, and the series may have further members that aren't given here. A pair of members is compared in the methods that have both. The methods disagree on it if two put it in opposite orders, each by more than any stated margin, and it's otherwise too close to tell if one is within that margin. Signs are counted likewise. A percentage is null where the mean size is within the margin. Agreement between methods doesn't show that they're right.", "quantities": [{"quantity": "the free-energy barrier at 25 °C, in kJ/mol, as the largest rise from the separate reactants, their complex or an intermediate", "methods_and_checks": ["Each cluster is a free molecule, whose name gives the bond that breaks after a dash, or as atoms 1 and 2 of its SMILES, and one step's rate isn't a film's etch rate. The functionals' values are def2-TZVPD single points by PySCF 2.15.1, in SMD water unless another continuum is named, on B3LYP-D4's structures, which a learned potential proposed, and with B3LYP-D4's vibrations. Any CCSD(T) is Psi4 1.11's DLPNO, with MP2's correction to the basis limit and ωB97M-V's solvation. The separate reactants are the cluster alone, and the etchant with its waters, each at 1 mol/L but for water, which is pure. Every method's barrier is along the path whose top is the lowest found by ωB97M-V, though it may start from a minimum beside that path, and every method's highest free energy is on that same path, which needn't be the lowest by the other methods. These calculations missed their check against measurements. ωB97M-V's barriers are 13 kJ/mol (17%) off on average for molecules in water, and order 49 of 53 clearly different pairs rightly, but its differences are about as far off as the measured ones are large. Against films' etch rates it's 27 kJ/mol (30%) off for Si, Ge and their compounds, and 44 (54%) too low for metals' oxides. It orders only 24 of 35 clear pairs of films rightly, and wrongly makes nitride faster than silica in dilute HF, and Ge slower than Si in H₂O₂.", "Water's own path also runs in such a bath, so a barrier above water's doesn't mean that this etchant slows the step."]}, {"quantity": "the path's highest free energy above the separate reactants at 25 °C, in kJ/mol", "methods_and_checks": ["Each cluster is a free molecule, whose name gives the bond that breaks after a dash, or as atoms 1 and 2 of its SMILES, and one step's rate isn't a film's etch rate. The functionals' values are def2-TZVPD single points by PySCF 2.15.1, in SMD water unless another continuum is named, on B3LYP-D4's structures, which a learned potential proposed, and with B3LYP-D4's vibrations. Any CCSD(T) is Psi4 1.11's DLPNO, with MP2's correction to the basis limit and ωB97M-V's solvation. The separate reactants are the cluster alone, and the etchant with its waters, each at 1 mol/L but for water, which is pure. Every method's barrier is along the path whose top is the lowest found by ωB97M-V, though it may start from a minimum beside that path, and every method's highest free energy is on that same path, which needn't be the lowest by the other methods. These calculations missed their check against measurements. ωB97M-V's barriers are 13 kJ/mol (17%) off on average for molecules in water, and order 49 of 53 clearly different pairs rightly, but its differences are about as far off as the measured ones are large. Against films' etch rates it's 27 kJ/mol (30%) off for Si, Ge and their compounds, and 44 (54%) too low for metals' oxides. It orders only 24 of 35 clear pairs of films rightly, and wrongly makes nitride faster than silica in dilute HF, and Ge slower than Si in H₂O₂.", "Water's own path also runs in such a bath, so a barrier above water's doesn't mean that this etchant slows the step."], "members": [{"member": "Si(NH₂)₂F–NHSiH₃", "ωB97M-V": -6.8, "PBE0-D3(BJ)": -4.8, "r²SCAN-D4": -3.8, "LC-ωPBE-D3(BJ)": -4.9, "CCSD(T)": -7.7, "ωB97M-V in C-PCM": -15.4}, {"member": "SiF₃–NHSiH₃", "ωB97M-V": 53.5, "PBE0-D3(BJ)": 53.1, "r²SCAN-D4": 52.3, "LC-ωPBE-D3(BJ)": 56.6, "CCSD(T)": 55.6, "ωB97M-V in C-PCM": 62.5}], "agreement": {"margin": 4.0, "all methods": {"on_each_member's_sign": {"agree": 1, "disagree": 0, "too_close_to_tell": 1}, "on_each_pair's_order": {"agree": 1, "disagree": 0}}, "PBE0-D3(BJ) against ωB97M-V": {"on_each_member's_sign": {"agree": 2, "disagree": 0}, "on_each_pair's_order": {"agree": 1, "disagree": 0}, "mean_difference": 0.8, "mean_absolute_difference_as_percent_of_the_mean_size": 4.0, "mean_absolute_difference_in_changes_between_members_as_percent_of_their_mean_size": 4.0}, "r²SCAN-D4 against ωB97M-V": {"on_each_member's_sign": {"agree": 1, "disagree": 0, "too_close_to_tell": 1}, "on_each_pair's_order": {"agree": 1, "disagree": 0}, "mean_difference": 0.9, "mean_absolute_difference_as_percent_of_the_mean_size": 7.0, "mean_absolute_difference_in_changes_between_members_as_percent_of_their_mean_size": 7.0}, "LC-ωPBE-D3(BJ) against ωB97M-V": {"on_each_member's_sign": {"agree": 2, "disagree": 0}, "on_each_pair's_order": {"agree": 1, "disagree": 0}, "mean_difference": 2.5, "mean_absolute_difference_as_percent_of_the_mean_size": 8.3, "mean_absolute_difference_in_changes_between_members_as_percent_of_their_mean_size": 2.0}, "CCSD(T) against ωB97M-V": {"on_each_member's_sign": {"agree": 2, "disagree": 0}, "on_each_pair's_order": {"agree": 1, "disagree": 0}, "mean_difference": 0.6, "mean_absolute_difference_as_percent_of_the_mean_size": 5.0, "mean_absolute_difference_in_changes_between_members_as_percent_of_their_mean_size": 5.0}, "ωB97M-V in C-PCM against ωB97M-V": {"on_each_member's_sign": {"agree": 2, "disagree": 0}, "on_each_pair's_order": {"agree": 1, "disagree": 0}, "mean_difference": 0.2, "mean_absolute_difference_as_percent_of_the_mean_size": 29.2, "mean_absolute_difference_in_changes_between_members_as_percent_of_their_mean_size": 29.2}}}]}